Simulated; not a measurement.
{"material": "P-6m2 WN(10-10) on P-3m1 La₂O₃(0001)", "family": "metals on semiconductors and insulators", "design": {"substrate": "La2O3", "film": "WN", "fit": 1}, "method": "One abrupt interface between two stoichiometric slabs in vacuum, at 0 K, with the film strained to the substrate. Indices are on the axes of each space group's standard setting. Each crystal was relaxed beforehand in r²SCAN+rVV10 in VASP. The learned potential PET-MAD ranked its faces and endings, and with D3 chose the arrangement, and but for magnetic metals and some other magnets set the film's thinning and inner displacements and each slab's far face, which DFT holds as they are. r²SCAN+rVV10 in our DFT code (PAW, 480 eV, dipole correction) relaxed up to 6 Å on each side of the interface, and the same atoms of each slab alone, for up to three pairs of endings. The values are those of the pair with the highest work of separation less the cost of its two cuts, which is the potential's less what the bare slabs gain in DFT. Band edges are those of the unstrained bulk crystals in HSE06, plus any spin–orbit shift from r²SCAN in VASP, lined up by the atoms' potentials in each slab's middle, and followed to the interface along any field there.", "check_against_measurements": {"summary": "The barriers were compared with published measurements on 249 pairs, whatever face was measured and with a pair's two barriers related by its measured gap, and were 0.45 eV off for electrons and 0.53 for holes (root mean square), with the largest misses on wide gaps. Their differences between two substrates under one metal beat predicting none, though for electrons only narrowly without the gaps of over 5 eV, but those between two metals on one substrate didn't: they were 0.44 eV off against 0.38, though 70% of those measured at 0.2 eV or more had the right sign. The works were compared with those of 62 pairs, mostly from liquid drops on ceramics or glass and then raised by 28% (the median by which the solid metals' calculated surface energies exceed their liquids' measured surface tensions), and were 0.76 J/m² too high on average, most of all on nitrides, SiC and diamond, and their differences were worse than predicting none (1.04 against 0.54 J/m²). The dipole is unchecked. Where two metals' barriers were calculated to differ by 0.65 eV or more, the measured difference was typically a third of that, so a ranking of metals is the calculation's, and may not hold in real contacts. The 25 electron barriers that were calculated at 0.6 eV or less, with 1.5 eV or more for holes, were 0.5 eV too low on average. About a fifth of the library was added after this comparison: most of its magnets, ordered alloys and semimetals, every crystal of over 24 atoms, and those with Pr, Nd or a noble gas. Eleven electron barriers with those metals, seven of them Cr's, were then 0.77 eV off, or 0.43 without Cr on BN, which was 2.2 eV too low. Three more were stopped unfinished.", "properties": {"electron barrier": {"bar": "missed, with an error in a change of substrate of 0.63 eV, against a bar of 0.40 and 1.31 for predicting no change", "least_change_taken_as_resolved": "0.65 eV"}, "hole barrier": {"bar": "missed, with an error in a change of substrate of 0.80 eV, against a bar of 0.40 and 1.71 for predicting no change", "least_change_taken_as_resolved": "0.8 eV"}}, "failed": {"a barrier's change between two metals on one substrate": "an error of 0.44 eV, against a bar of 0.40 and 0.38 for predicting no change", "work of separation": "an error in a change of 1.04 J/m², against a bar of 0.45 and 0.54 for predicting no change"}}, "known_limit": "Against measurements of liquid metals on crystals with a gap, this method's works of separation did worse than predicting no change. They are those of ideal, clean faces, and can be many times the measured ones, above all on diamond, SiC and nitrides.", "warnings": ["Nothing tests how far the two crystals would react in time, or whether this interface could be grown. Other faces, endings or oxygen contents can give very different values."], "substrate": {"formula": "La2O3", "space_group": "P-3m1", "lattice_lengths_A": [3.924, 3.924, 6.077], "face": "(0001)", "cells_in_the_ending": 1, "outer_planes_before_relaxing": "O, La at 0.7 Å, O at 2.1 Å", "on_the_relaxed_bare_face": "each element's outermost atom lies at a depth of 0.0 Å for O and 0.6 Å for La", "hse06_gap_eV": 5.27, "r2scan_rvv10_gap_without_spin_orbit_coupling_eV": 4.18, "spin_orbit_coupling_included": true, "bare_ionisation_energy_eV": 6.37, "bare_electron_affinity_eV": 1.09}, "film": {"formula": "WN", "space_group": "P-6m2", "lattice_lengths_A": [2.845, 2.845, 2.888], "face": "(10-10)", "cells_in_the_ending": 1, "outer_planes_before_relaxing": "N, W at 0.8 Å, N at 2.5 Å", "on_the_relaxed_bare_face": "each element's outermost atom lies at a depth of 0.0 Å for N and 0.7 Å for W", "note": "The lattice lengths are the unstrained crystal's, and the bare levels the strained film's.", "bare_work_function_eV": 5.03}, "fit": "5 cells of WN(10-10) on 3 of La₂O₃(0001), with [1-21-3] along [11-20], in 40.0 Å² and 95 atoms; the film is strained by +0.8% and −3.3% in the plane and +1.5% along its normal", "values": {"electron_barrier_eV": 2.79, "hole_barrier_eV": 2.48, "work_of_separation_J_per_m2": 1.05, "shortest_distance_across_A": 1.9, "interface_dipole_eV": 1.15}, "standard_errors": {}, "definitions": {"electron_barrier_eV": "The substrate's conduction edge less the Fermi level.", "hole_barrier_eV": "The Fermi level less the substrate's valence edge.", "work_of_separation_J_per_m2": "The energy to part the interface into two relaxed slabs, with the film still strained.", "shortest_distance_across_A": "The shortest distance between an atom of the substrate and one of the film.", "interface_dipole_eV": "How far joining raises the film's levels against the substrate's, from where a common vacuum level puts them."}, "search": ["the learned potential PET-MAD, with D3's dispersion, relaxed 32 placings, and has a work of separation of 0.91 J/m² for this one", "La₂O₃ ends, before relaxing and in one cell of its face, in O, La at 0.7 Å, O at 2.1 Å", "WN ends, before relaxing and in one cell of its face, in N, W at 0.8 Å, N at 2.5 Å"], "other_endings": [], "bonding": "shortest distance across 1.90 Å (W–O, the film's atom first); contacts within 1.17 times their covalent radii and 0.7 Å of both atoms' shortest: W–O 2.5 per nm² at 1.90 Å, N–La 7.5 per nm² at 2.88–3.13 Å, W–La 5.0 per nm² at 3.50–3.74 Å", "structure": {"cell_A": [[3.924, 0.0, 0.0], [-1.962, 10.195, 0.0], [0.0, 0.0, 43.2]], "symbols": "O La O La O O La O La O O La O La O O La O La O O La O La O O La O La O O La O La O O La O La O O La O La O W N W N W N W N W N W N W N W N W N W N W N W N W N W N W N W N W N W N W N W N W N W N W N W N W N", "substrate_atoms": 45, "positions_from_the_learned_potential_A": [[-0.0, 2.26, 7.0], [1.96, 1.13, 7.62], [0.0, 0.01, 9.16], [-0.0, 2.26, 10.65], [1.96, 1.13, 11.33], [-0.0, 2.27, 13.09], [1.96, 1.13, 13.75], [0.0, 0.0, 15.24], [-0.0, 2.27, 16.73], [1.96, 1.13, 17.39], [0.0, 2.33, 19.14], [1.96, 1.14, 19.78], [-0.01, 0.2, 21.41], [-0.0, 2.24, 22.76], [1.95, 0.95, 23.73], [1.96, 5.66, 7.0], [-0.0, 4.53, 7.62], [1.96, 3.4, 9.16], [1.96, 5.66, 10.65], [0.0, 4.53, 11.33], [1.96, 5.66, 13.09], [-0.0, 4.53, 13.75], [1.96, 3.4, 15.24], [1.96, 5.66, 16.73], [-0.0, 4.53, 17.39], [1.96, 5.58, 19.24], [-0.0, 4.54, 19.93], [1.97, 2.87, 21.49], [1.98, 5.69, 23.12], [0.02, 4.6, 22.59], [-0.0, 9.06, 7.0], [1.96, 7.92, 7.62], [0.0, 6.8, 9.16], [-0.0, 9.06, 10.65], [1.96, 7.93, 11.33], [-0.0, 9.06, 13.09], [1.96, 7.93, 13.75], [-0.0, 6.8, 15.24], [-0.0, 9.06, 16.73], [1.96, 7.93, 17.39], [-0.0, 9.08, 19.15], [1.96, 7.87, 19.83], [-0.01, 7.0, 21.14], [0.0, 8.98, 22.65], [1.96, 7.93, 23.06], [1.92, 4.96, 36.2], [-0.05, 4.96, 35.47], [-1.02, 5.98, 33.81], [0.94, 5.98, 32.94], [1.92, 4.96, 31.3], [-0.04, 4.96, 30.45], [-1.03, 5.98, 28.82], [0.93, 5.98, 28.02], [1.93, 4.95, 26.39], [-0.03, 4.99, 25.61], [1.92, 9.04, 36.2], [-0.05, 9.04, 35.47], [-1.02, 10.06, 33.81], [0.94, 10.06, 32.94], [1.92, 9.04, 31.3], [-0.04, 9.04, 30.45], [-1.03, 10.05, 28.8], [0.97, 10.03, 28.0], [1.91, 9.07, 26.35], [-0.05, 8.93, 25.52], [-0.05, 7.0, 36.2], [1.92, 7.0, 35.47], [0.94, 8.02, 33.81], [-1.02, 8.02, 32.94], [-0.04, 7.0, 31.3], [1.92, 7.0, 30.45], [0.94, 8.03, 28.79], [-1.03, 8.04, 27.99], [-0.04, 6.99, 26.33], [1.92, 6.93, 25.63], [-0.05, 2.92, 36.2], [1.92, 2.92, 35.47], [0.94, 3.94, 33.81], [2.9, 3.94, 32.94], [-0.04, 2.92, 31.3], [1.92, 2.92, 30.45], [0.94, 3.93, 28.81], [2.91, 3.91, 28.02], [-0.02, 2.89, 26.37], [1.94, 3.04, 25.53], [1.92, 0.88, 36.2], [-0.05, 0.88, 35.47], [2.9, 1.9, 33.81], [0.94, 1.9, 32.94], [1.92, 0.88, 31.3], [-0.04, 0.88, 30.45], [2.92, 1.9, 28.81], [0.92, 1.92, 28.02], [1.94, 0.89, 25.6], [-0.02, 0.89, 25.53]], "relaxed_positions_A": [[-0.0, 2.26, 7.0], [1.96, 1.13, 7.62], [0.0, 0.01, 9.16], [-0.0, 2.26, 10.65], [1.96, 1.13, 11.33], [0.0, 2.27, 13.09], [1.96, 1.13, 13.75], [0.0, 0.0, 15.24], [0.0, 2.27, 16.73], [1.96, 1.13, 17.39], [-0.0, 2.32, 19.14], [1.96, 1.15, 19.79], [-0.0, 0.21, 21.39], [-0.0, 2.27, 22.77], [1.95, 1.01, 23.75], [1.96, 5.66, 7.0], [-0.0, 4.53, 7.62], [1.96, 3.4, 9.16], [1.96, 5.66, 10.65], [0.0, 4.53, 11.33], [1.96, 5.66, 13.09], [0.0, 4.53, 13.75], [1.96, 3.4, 15.24], [1.96, 5.66, 16.73], [0.0, 4.53, 17.39], [1.96, 5.59, 19.25], [0.0, 4.53, 19.93], [1.96, 2.94, 21.44], [1.97, 5.74, 23.0], [0.0, 4.57, 22.69], [-0.0, 9.06, 7.0], [1.96, 7.92, 7.62], [0.0, 6.8, 9.16], [-0.0, 9.06, 10.65], [1.96, 7.93, 11.33], [0.0, 9.06, 13.09], [1.96, 7.93, 13.75], [0.0, 6.8, 15.24], [0.0, 9.06, 16.73], [1.96, 7.93, 17.39], [0.0, 9.06, 19.2], [1.96, 7.88, 19.84], [-0.0, 6.93, 21.22], [0.0, 9.02, 22.65], [1.97, 8.0, 23.08], [1.93, 4.97, 36.27], [-0.03, 4.96, 35.53], [-1.01, 5.99, 33.87], [0.95, 5.98, 33.01], [1.93, 4.97, 31.36], [-0.03, 4.96, 30.52], [-1.01, 5.99, 28.88], [0.95, 5.99, 28.08], [1.92, 4.96, 26.4], [-0.04, 5.0, 25.64], [1.93, 9.05, 36.27], [-0.03, 9.04, 35.53], [-1.01, 10.06, 33.87], [0.95, 10.06, 33.01], [1.93, 9.05, 31.36], [-0.03, 9.04, 30.52], [-0.99, 10.06, 28.87], [1.0, 10.02, 28.08], [1.93, 9.08, 26.43], [-0.01, 8.96, 25.58], [-0.03, 7.01, 36.27], [1.93, 7.0, 35.53], [0.95, 8.02, 33.87], [-1.01, 8.02, 33.01], [-0.03, 7.01, 31.36], [1.93, 7.0, 30.52], [0.98, 8.04, 28.87], [-0.98, 8.01, 28.05], [-0.03, 7.0, 26.36], [1.93, 6.9, 25.63], [-0.03, 2.93, 36.27], [1.93, 2.93, 35.53], [0.95, 3.95, 33.87], [2.91, 3.94, 33.01], [-0.03, 2.93, 31.36], [1.93, 2.92, 30.52], [0.93, 3.94, 28.89], [2.89, 3.96, 28.08], [-0.04, 2.9, 26.45], [1.9, 3.04, 25.61], [1.93, 0.89, 36.27], [-0.03, 0.89, 35.53], [2.91, 1.91, 33.87], [0.95, 1.91, 33.01], [1.93, 0.89, 31.36], [-0.03, 0.89, 30.52], [2.89, 1.9, 28.89], [0.9, 1.95, 28.1], [1.94, 0.91, 25.65], [-0.02, 0.9, 25.58]], "largest_force_eV_per_A": 0.054}, "run_times": ["structure search with the learned potential PET-MAD and D3 (95 atoms): 182 s on 16 vCPUs (AMD EPYC).", "r²SCAN+rVV10 potentials and edges of a bulk crystal in our DFT code (5 atoms): 6 s on 16 vCPUs (AMD EPYC).", "HSE06 band edges of a bulk crystal in our DFT code (5 atoms): 7 s on 16 vCPUs (AMD EPYC).", "r²SCAN+rVV10 relaxation of a slab in our DFT code, 3 runs (45 to 95 atoms): 35 to 357 s each on 16 vCPUs (AMD EPYC, Intel Xeon).", "r²SCAN+rVV10 single point of a slab in our DFT code, 3 runs (45 to 95 atoms): 59 to 336 s each on 16 vCPUs (AMD EPYC, Intel Xeon)."]}